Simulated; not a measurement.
{"series": "Selective deposition: each precursor on a layer of tBuCOOH [pivalic acid] on amorphous SiO₂ with 4.1 OH per nm²", "what_changes": "the precursor", "about": "These values are gathered from the members' own records, and the series may have further members that aren't given here. A pair of members is compared in the methods that have both. The methods disagree on it if two put it in opposite orders, each by more than any stated margin, and it's otherwise too close to tell if one is within that margin. Signs are counted likewise. A percentage is null where the mean size is within the margin. Agreement between methods doesn't show that they're right.", "quantities": [{"quantity": "the whole precursor's adsorption energy on the full layer, in eV", "methods_and_checks": ["Plane-wave PAW DFT on slabs in the DFT code. Learned potentials proposed the structures, r²SCAN+rVV10 converged them, and any other method is a single point on those. Energies have no zero-point terms. Each member has the fastest of its searched reactions, by transition-state theory at 250 °C and 10 Pa, so the sort can change along the series. A product can fall back until its by-product leaves, or until a further step uses it up, which is assumed to take a second. An H atom that splits off an arriving molecule on a metal is assumed not to return. The layer is one packing in a small periodic cell, on an ideal slab, and a missing molecule repeats in every cell. A real layer has a range of gaps, and boundaries and dirt, and can spread aside to make room. A co-reactant can also change it, as by hydrolysing a silane's remaining ligands. So these numbers don't say whether a real film grows. No barrier in a layer has been checked against a measurement. Forty cases on layers were searched again, from another seed and with twice the effort. In r²SCAN+rVV10, 76 bound states moved by 0.06 eV on average (5% of the binding), and three were lower by 0.2 to 0.9 eV. 126 reactions' tops moved by 0.15 eV (13% of their mean distance from the gas's level): 12 were lower by 0.2 to 1.3 eV, and 14 higher by 0.2 to 1.0. So the fastest rate at 250 °C moved over a hundredfold on 17 of 75 faces. Both searches share their potentials and their rules for sites, and can miss the same path. These are calculated steps on ideal slabs, and no forecast of whether or where a film grows, even where the methods agree. A rule that we built on such steps called 22 of 50 published cases of selective deposition rightly (44%), where always saying “no selectivity” gets 25."], "members": [{"member": "Hf(NMe₂)₄ [tetrakis(dimethylamido)hafnium]", "r²SCAN+rVV10": -0.73, "rev-vdW-DF2": -0.71, "optB88-vdW": -1.14, "HSE06-D3(BJ)": -0.76, "ωB97M-V": -0.84}, {"member": "HfCl₄ [hafnium tetrachloride]", "r²SCAN+rVV10": -1.11, "rev-vdW-DF2": -0.79, "optB88-vdW": -1.17, "HSE06-D3(BJ)": -1.17, "ωB97M-V": -1.34}, {"member": "HfCp(NMe₂)₃ [(cyclopentadienyl)tris(dimethylamido)hafnium]", "r²SCAN+rVV10": -0.89, "rev-vdW-DF2": -0.83, "optB88-vdW": -1.27, "HSE06-D3(BJ)": -0.95, "ωB97M-V": -1.07}, {"member": "Mo(CO)₆ [hexacarbonylmolybdenum]", "r²SCAN+rVV10": -0.55, "rev-vdW-DF2": -0.48, "optB88-vdW": -0.74, "HSE06-D3(BJ)": -0.57, "ωB97M-V": -0.6}, {"member": "MoCl₅ [molybdenum pentachloride]", "r²SCAN+rVV10": -0.93, "rev-vdW-DF2": -0.76, "optB88-vdW": -1.11, "HSE06-D3(BJ)": -0.97}, {"member": "MoO₂Cl₂ [dichlorodioxomolybdenum]", "r²SCAN+rVV10": -0.64, "rev-vdW-DF2": -0.49, "optB88-vdW": -0.73, "HSE06-D3(BJ)": -0.7, "ωB97M-V": -0.71}, {"member": "Ru(EtCp)₂ [bis(ethylcyclopentadienyl)ruthenium]", "r²SCAN+rVV10": -0.66, "rev-vdW-DF2": -0.57, "optB88-vdW": -0.95, "HSE06-D3(BJ)": -0.65, "ωB97M-V": -0.81}, {"member": "Ru(tmm)(CO)₃ [tricarbonyl(trimethylenemethane)ruthenium]", "r²SCAN+rVV10": -0.64, "rev-vdW-DF2": -0.56, "optB88-vdW": -0.89, "HSE06-D3(BJ)": -0.64, "ωB97M-V": -0.73}, {"member": "RuO₄ [ruthenium tetroxide]", "r²SCAN+rVV10": -0.57, "rev-vdW-DF2": -0.45, "optB88-vdW": -0.68, "HSE06-D3(BJ)": -0.59}], "agreement": {"margin": 0.1, "all methods": {"on_each_member's_sign": {"agree": 9, "disagree": 0}, "on_each_pair's_order": {"agree": 18, "disagree": 0, "too_close_to_tell": 18}}, "rev-vdW-DF2 against r²SCAN+rVV10": {"on_each_member's_sign": {"agree": 9, "disagree": 0}, "on_each_pair's_order": {"agree": 18, "disagree": 0, "too_close_to_tell": 18}, "mean_difference": 0.12, "mean_absolute_difference_as_percent_of_the_mean_size": 16.1, "mean_absolute_difference_in_changes_between_members_as_percent_of_their_mean_size": 44.2}, "optB88-vdW against r²SCAN+rVV10": {"on_each_member's_sign": {"agree": 9, "disagree": 0}, "on_each_pair's_order": {"agree": 19, "disagree": 0, "too_close_to_tell": 17}, "mean_difference": -0.218, "mean_absolute_difference_as_percent_of_the_mean_size": 29.2, "mean_absolute_difference_in_changes_between_members_as_percent_of_their_mean_size": 69.1}, "HSE06-D3(BJ) against r²SCAN+rVV10": {"on_each_member's_sign": {"agree": 9, "disagree": 0}, "on_each_pair's_order": {"agree": 22, "disagree": 0, "too_close_to_tell": 14}, "mean_difference": -0.0311, "mean_absolute_difference_as_percent_of_the_mean_size": 4.5, "mean_absolute_difference_in_changes_between_members_as_percent_of_their_mean_size": 14.3}, "ωB97M-V against r²SCAN+rVV10": {"on_each_member's_sign": {"agree": 7, "disagree": 0}, "on_each_pair's_order": {"agree": 13, "disagree": 0, "too_close_to_tell": 8}, "mean_difference": -0.126, "mean_absolute_difference_as_percent_of_the_mean_size": 16.9, "mean_absolute_difference_in_changes_between_members_as_percent_of_their_mean_size": 36.1}}}, {"quantity": "the energy of the fastest reaction's top on the full layer, from the reactants, in eV", "methods_and_checks": ["Plane-wave PAW DFT on slabs in the DFT code. Learned potentials proposed the structures, r²SCAN+rVV10 converged them, and any other method is a single point on those. Energies have no zero-point terms. Each member has the fastest of its searched reactions, by transition-state theory at 250 °C and 10 Pa, so the sort can change along the series. A product can fall back until its by-product leaves, or until a further step uses it up, which is assumed to take a second. An H atom that splits off an arriving molecule on a metal is assumed not to return. The layer is one packing in a small periodic cell, on an ideal slab, and a missing molecule repeats in every cell. A real layer has a range of gaps, and boundaries and dirt, and can spread aside to make room. A co-reactant can also change it, as by hydrolysing a silane's remaining ligands. So these numbers don't say whether a real film grows. No barrier in a layer has been checked against a measurement. Forty cases on layers were searched again, from another seed and with twice the effort. In r²SCAN+rVV10, 76 bound states moved by 0.06 eV on average (5% of the binding), and three were lower by 0.2 to 0.9 eV. 126 reactions' tops moved by 0.15 eV (13% of their mean distance from the gas's level): 12 were lower by 0.2 to 1.3 eV, and 14 higher by 0.2 to 1.0. So the fastest rate at 250 °C moved over a hundredfold on 17 of 75 faces. Both searches share their potentials and their rules for sites, and can miss the same path. These are calculated steps on ideal slabs, and no forecast of whether or where a film grows, even where the methods agree. A rule that we built on such steps called 22 of 50 published cases of selective deposition rightly (44%), where always saying “no selectivity” gets 25."], "members": [{"member": "Hf(NMe₂)₄ [tetrakis(dimethylamido)hafnium]", "note": "O–H* + Hf(NMe₂)₄ → O–Hf(NMe₂)₃* + HNMe₂.", "r²SCAN+rVV10": -0.37, "rev-vdW-DF2": -0.05, "optB88-vdW": -0.66, "HSE06-D3(BJ)": -0.23, "ωB97M-V": -0.65}, {"member": "HfCl₄ [hafnium tetrachloride]", "note": "O–H* + HfCl₄ → O–HfCl₃* + HCl.", "r²SCAN+rVV10": -0.47, "rev-vdW-DF2": -0.24, "optB88-vdW": -0.6, "HSE06-D3(BJ)": -0.52, "ωB97M-V": -0.6}, {"member": "HfCp(NMe₂)₃ [(cyclopentadienyl)tris(dimethylamido)hafnium]", "note": "O–H* + HfCp(NMe₂)₃ → O–Hf(C₅H₅)(NMe₂)₂* + HNMe₂.", "r²SCAN+rVV10": 0.45, "rev-vdW-DF2": 0.69, "optB88-vdW": 0.05, "HSE06-D3(BJ)": 0.57, "ωB97M-V": 0.24}, {"member": "Mo(CO)₆ [hexacarbonylmolybdenum]", "note": "[C₅H₉O₂]* + Mo(CO)₆ → [C₅H₉O₂]Mo(CO)₅* + CO, where the inhibitor's group is in square brackets.", "r²SCAN+rVV10": 0.92, "rev-vdW-DF2": 1.0, "optB88-vdW": 0.61, "HSE06-D3(BJ)": 0.9, "ωB97M-V": 0.81}, {"member": "MoCl₅ [molybdenum pentachloride]", "note": "[C₅H₉O₂]* + MoCl₅ → Cl* + [C₅H₉O₂]MoCl₄, where the inhibitor's group is in square brackets.", "r²SCAN+rVV10": 0.12, "rev-vdW-DF2": 0.17, "optB88-vdW": -0.12, "HSE06-D3(BJ)": 0.1}, {"member": "MoO₂Cl₂ [dichlorodioxomolybdenum]", "note": "O–H* + MoO₂Cl₂ → O–MoO₂Cl* + HCl.", "r²SCAN+rVV10": 0.05, "rev-vdW-DF2": 0.25, "optB88-vdW": -0.03, "HSE06-D3(BJ)": 0.02, "ωB97M-V": 0.02}, {"member": "Ru(EtCp)₂ [bis(ethylcyclopentadienyl)ruthenium]", "note": "O–H* + Ru(EtCp)₂ → O–Ru(EtCp)* + EtCpH.", "r²SCAN+rVV10": 2.68, "rev-vdW-DF2": 2.77, "optB88-vdW": 2.19, "HSE06-D3(BJ)": 2.9, "ωB97M-V": 2.73}, {"member": "Ru(tmm)(CO)₃ [tricarbonyl(trimethylenemethane)ruthenium]", "note": "[C₅H₉O₂]* + Ru(tmm)(CO)₃ → [C₅H₉O₂]Ru(tmm)(CO)₂* + CO, where the inhibitor's group is in square brackets.", "r²SCAN+rVV10": 1.55, "rev-vdW-DF2": 1.57, "optB88-vdW": 1.16, "HSE06-D3(BJ)": 1.53, "ωB97M-V": 1.28}, {"member": "RuO₄ [ruthenium tetroxide]", "note": "[C₅H₈O₂]H* + RuO₄ → [C₅H₈O₂]ORuO₂(OH)*, where the inhibitor's group is in square brackets.", "r²SCAN+rVV10": 0.91, "rev-vdW-DF2": 0.93, "optB88-vdW": 0.87, "HSE06-D3(BJ)": 0.89}], "agreement": {"margin": 0.1, "all methods": {"on_each_member's_sign": {"agree": 5, "disagree": 1, "too_close_to_tell": 3}, "on_each_pair's_order": {"agree": 32, "disagree": 0, "too_close_to_tell": 4}}, "rev-vdW-DF2 against r²SCAN+rVV10": {"on_each_member's_sign": {"agree": 7, "disagree": 0, "too_close_to_tell": 2}, "on_each_pair's_order": {"agree": 33, "disagree": 0, "too_close_to_tell": 3}, "mean_difference": 0.139, "mean_absolute_difference_as_percent_of_the_mean_size": 16.6, "mean_absolute_difference_in_changes_between_members_as_percent_of_their_mean_size": 11.2}, "optB88-vdW against r²SCAN+rVV10": {"on_each_member's_sign": {"agree": 6, "disagree": 1, "too_close_to_tell": 2}, "on_each_pair's_order": {"agree": 32, "disagree": 0, "too_close_to_tell": 4}, "mean_difference": -0.263, "mean_absolute_difference_as_percent_of_the_mean_size": 31.5, "mean_absolute_difference_in_changes_between_members_as_percent_of_their_mean_size": 16.0}, "HSE06-D3(BJ) against r²SCAN+rVV10": {"on_each_member's_sign": {"agree": 7, "disagree": 0, "too_close_to_tell": 2}, "on_each_pair's_order": {"agree": 33, "disagree": 0, "too_close_to_tell": 3}, "mean_difference": 0.0356, "mean_absolute_difference_as_percent_of_the_mean_size": 8.5, "mean_absolute_difference_in_changes_between_members_as_percent_of_their_mean_size": 9.0}, "ωB97M-V against r²SCAN+rVV10": {"on_each_member's_sign": {"agree": 6, "disagree": 0, "too_close_to_tell": 1}, "on_each_pair's_order": {"agree": 20, "disagree": 0, "too_close_to_tell": 1}, "mean_difference": -0.14, "mean_absolute_difference_as_percent_of_the_mean_size": 16.6, "mean_absolute_difference_in_changes_between_members_as_percent_of_their_mean_size": 11.1}}}, {"quantity": "the whole precursor's adsorption energy on the layer with one molecule missing, in eV", "methods_and_checks": ["Plane-wave PAW DFT on slabs in the DFT code. Learned potentials proposed the structures, r²SCAN+rVV10 converged them, and any other method is a single point on those. Energies have no zero-point terms. Each member has the fastest of its searched reactions, by transition-state theory at 250 °C and 10 Pa, so the sort can change along the series. A product can fall back until its by-product leaves, or until a further step uses it up, which is assumed to take a second. An H atom that splits off an arriving molecule on a metal is assumed not to return. The layer is one packing in a small periodic cell, on an ideal slab, and a missing molecule repeats in every cell. A real layer has a range of gaps, and boundaries and dirt, and can spread aside to make room. A co-reactant can also change it, as by hydrolysing a silane's remaining ligands. So these numbers don't say whether a real film grows. No barrier in a layer has been checked against a measurement. Forty cases on layers were searched again, from another seed and with twice the effort. In r²SCAN+rVV10, 76 bound states moved by 0.06 eV on average (5% of the binding), and three were lower by 0.2 to 0.9 eV. 126 reactions' tops moved by 0.15 eV (13% of their mean distance from the gas's level): 12 were lower by 0.2 to 1.3 eV, and 14 higher by 0.2 to 1.0. So the fastest rate at 250 °C moved over a hundredfold on 17 of 75 faces. Both searches share their potentials and their rules for sites, and can miss the same path. These are calculated steps on ideal slabs, and no forecast of whether or where a film grows, even where the methods agree. A rule that we built on such steps called 22 of 50 published cases of selective deposition rightly (44%), where always saying “no selectivity” gets 25."], "members": [{"member": "Hf(NMe₂)₄ [tetrakis(dimethylamido)hafnium]", "r²SCAN+rVV10": -0.95, "rev-vdW-DF2": -0.85, "optB88-vdW": -1.32, "HSE06-D3(BJ)": -1.01, "ωB97M-V": -1.08}, {"member": "HfCl₄ [hafnium tetrachloride]", "r²SCAN+rVV10": -1.19, "rev-vdW-DF2": -0.96, "optB88-vdW": -1.25, "HSE06-D3(BJ)": -1.29, "ωB97M-V": -1.28}, {"member": "HfCp(NMe₂)₃ [(cyclopentadienyl)tris(dimethylamido)hafnium]", "r²SCAN+rVV10": -1.01, "rev-vdW-DF2": -0.92, "optB88-vdW": -1.39, "HSE06-D3(BJ)": -1.07, "ωB97M-V": -1.15}, {"member": "Mo(CO)₆ [hexacarbonylmolybdenum]", "r²SCAN+rVV10": -0.66, "rev-vdW-DF2": -0.58, "optB88-vdW": -0.92, "HSE06-D3(BJ)": -0.74, "ωB97M-V": -0.72}, {"member": "MoCl₅ [molybdenum pentachloride]", "r²SCAN+rVV10": -1.04, "rev-vdW-DF2": -0.87, "optB88-vdW": -1.19, "HSE06-D3(BJ)": -1.12}, {"member": "MoO₂Cl₂ [dichlorodioxomolybdenum]", "r²SCAN+rVV10": -0.66, "rev-vdW-DF2": -0.46, "optB88-vdW": -0.74, "HSE06-D3(BJ)": -0.81, "ωB97M-V": -0.71}, {"member": "Ru(EtCp)₂ [bis(ethylcyclopentadienyl)ruthenium]", "r²SCAN+rVV10": -0.95, "rev-vdW-DF2": -0.9, "optB88-vdW": -1.29, "HSE06-D3(BJ)": -1.02, "ωB97M-V": -1.08}, {"member": "Ru(tmm)(CO)₃ [tricarbonyl(trimethylenemethane)ruthenium]", "r²SCAN+rVV10": -0.72, "rev-vdW-DF2": -0.64, "optB88-vdW": -0.96, "HSE06-D3(BJ)": -0.75, "ωB97M-V": -0.76}, {"member": "RuO₄ [ruthenium tetroxide]", "r²SCAN+rVV10": -0.56, "rev-vdW-DF2": -0.46, "optB88-vdW": -0.66, "HSE06-D3(BJ)": -0.6}], "agreement": {"margin": 0.1, "all methods": {"on_each_member's_sign": {"agree": 9, "disagree": 0}, "on_each_pair's_order": {"agree": 21, "disagree": 2, "too_close_to_tell": 13}}, "rev-vdW-DF2 against r²SCAN+rVV10": {"on_each_member's_sign": {"agree": 9, "disagree": 0}, "on_each_pair's_order": {"agree": 22, "disagree": 0, "too_close_to_tell": 14}, "mean_difference": 0.122, "mean_absolute_difference_as_percent_of_the_mean_size": 14.2, "mean_absolute_difference_in_changes_between_members_as_percent_of_their_mean_size": 27.7}, "optB88-vdW against r²SCAN+rVV10": {"on_each_member's_sign": {"agree": 9, "disagree": 0}, "on_each_pair's_order": {"agree": 21, "disagree": 1, "too_close_to_tell": 14}, "mean_difference": -0.22, "mean_absolute_difference_as_percent_of_the_mean_size": 25.6, "mean_absolute_difference_in_changes_between_members_as_percent_of_their_mean_size": 59.7}, "HSE06-D3(BJ) against r²SCAN+rVV10": {"on_each_member's_sign": {"agree": 9, "disagree": 0}, "on_each_pair's_order": {"agree": 25, "disagree": 0, "too_close_to_tell": 11}, "mean_difference": -0.0744, "mean_absolute_difference_as_percent_of_the_mean_size": 8.7, "mean_absolute_difference_in_changes_between_members_as_percent_of_their_mean_size": 15.7}, "ωB97M-V against r²SCAN+rVV10": {"on_each_member's_sign": {"agree": 7, "disagree": 0}, "on_each_pair's_order": {"agree": 15, "disagree": 0, "too_close_to_tell": 6}, "mean_difference": -0.0914, "mean_absolute_difference_as_percent_of_the_mean_size": 10.4, "mean_absolute_difference_in_changes_between_members_as_percent_of_their_mean_size": 21.0}}}, {"quantity": "the energy of the fastest reaction's top on the layer with one molecule missing, from the reactants, in eV", "methods_and_checks": ["Plane-wave PAW DFT on slabs in the DFT code. Learned potentials proposed the structures, r²SCAN+rVV10 converged them, and any other method is a single point on those. Energies have no zero-point terms. Each member has the fastest of its searched reactions, by transition-state theory at 250 °C and 10 Pa, so the sort can change along the series. A product can fall back until its by-product leaves, or until a further step uses it up, which is assumed to take a second. An H atom that splits off an arriving molecule on a metal is assumed not to return. The layer is one packing in a small periodic cell, on an ideal slab, and a missing molecule repeats in every cell. A real layer has a range of gaps, and boundaries and dirt, and can spread aside to make room. A co-reactant can also change it, as by hydrolysing a silane's remaining ligands. So these numbers don't say whether a real film grows. No barrier in a layer has been checked against a measurement. Forty cases on layers were searched again, from another seed and with twice the effort. In r²SCAN+rVV10, 76 bound states moved by 0.06 eV on average (5% of the binding), and three were lower by 0.2 to 0.9 eV. 126 reactions' tops moved by 0.15 eV (13% of their mean distance from the gas's level): 12 were lower by 0.2 to 1.3 eV, and 14 higher by 0.2 to 1.0. So the fastest rate at 250 °C moved over a hundredfold on 17 of 75 faces. Both searches share their potentials and their rules for sites, and can miss the same path. These are calculated steps on ideal slabs, and no forecast of whether or where a film grows, even where the methods agree. A rule that we built on such steps called 22 of 50 published cases of selective deposition rightly (44%), where always saying “no selectivity” gets 25."], "members": [{"member": "Hf(NMe₂)₄ [tetrakis(dimethylamido)hafnium]", "note": "O–H* + Hf(NMe₂)₄ → O–Hf(NMe₂)₃* + HNMe₂. Its top is a constrained structure, and no saddle.", "r²SCAN+rVV10": -0.67, "rev-vdW-DF2": -0.42, "optB88-vdW": -0.94, "HSE06-D3(BJ)": -0.59, "ωB97M-V": -0.84}, {"member": "HfCl₄ [hafnium tetrachloride]", "note": "O–H* + HfCl₄ → O–HfCl₃* + HCl.", "r²SCAN+rVV10": -0.65, "rev-vdW-DF2": -0.4, "optB88-vdW": -0.66, "HSE06-D3(BJ)": -0.62, "ωB97M-V": -0.69}, {"member": "HfCp(NMe₂)₃ [(cyclopentadienyl)tris(dimethylamido)hafnium]", "note": "O–H* + HfCp(NMe₂)₃ → O–Hf(C₅H₅)(NMe₂)₂* + HNMe₂.", "r²SCAN+rVV10": -0.26, "rev-vdW-DF2": -0.1, "optB88-vdW": -0.65, "HSE06-D3(BJ)": -0.23, "ωB97M-V": -0.5}, {"member": "Mo(CO)₆ [hexacarbonylmolybdenum]", "note": "[C₅H₉O₂]* + Mo(CO)₆ → [C₅H₉O₂]Mo(CO)₅* + CO, where the inhibitor's group is in square brackets.", "r²SCAN+rVV10": 0.66, "rev-vdW-DF2": 0.77, "optB88-vdW": 0.43, "HSE06-D3(BJ)": 0.62, "ωB97M-V": 0.58}, {"member": "MoCl₅ [molybdenum pentachloride]", "note": "O–H* + MoCl₅ → O–MoCl₄* + HCl.", "r²SCAN+rVV10": 0.05, "rev-vdW-DF2": 0.18, "optB88-vdW": -0.13, "HSE06-D3(BJ)": 0.01}, {"member": "MoO₂Cl₂ [dichlorodioxomolybdenum]", "note": "O–H* + MoO₂Cl₂ → O–MoO₂Cl* + HCl.", "r²SCAN+rVV10": 0.02, "rev-vdW-DF2": 0.25, "optB88-vdW": -0.01, "HSE06-D3(BJ)": 0.0, "ωB97M-V": 0.04}, {"member": "Ru(EtCp)₂ [bis(ethylcyclopentadienyl)ruthenium]", "note": "O–H* + Ru(EtCp)₂ → O–Ru(EtCp)* + EtCpH.", "r²SCAN+rVV10": 1.1, "rev-vdW-DF2": 1.2, "optB88-vdW": 0.69, "HSE06-D3(BJ)": 1.27, "ωB97M-V": 1.25}, {"member": "Ru(tmm)(CO)₃ [tricarbonyl(trimethylenemethane)ruthenium]", "note": "O–H* + Ru(tmm)(CO)₃ → O–Ru(CO)₃(tmm·H)*.", "r²SCAN+rVV10": 0.91, "rev-vdW-DF2": 1.0, "optB88-vdW": 0.68, "HSE06-D3(BJ)": 0.97, "ωB97M-V": 0.85}, {"member": "RuO₄ [ruthenium tetroxide]", "note": "[C₅H₈O₂]H* + RuO₄ → [C₅H₈O₂]ORuO₂(OH)*, where the inhibitor's group is in square brackets.", "r²SCAN+rVV10": 0.82, "rev-vdW-DF2": 0.91, "optB88-vdW": 0.76, "HSE06-D3(BJ)": 0.78}], "agreement": {"margin": 0.1, "all methods": {"on_each_member's_sign": {"agree": 6, "disagree": 1, "too_close_to_tell": 2}, "on_each_pair's_order": {"agree": 30, "disagree": 0, "too_close_to_tell": 6}}, "rev-vdW-DF2 against r²SCAN+rVV10": {"on_each_member's_sign": {"agree": 6, "disagree": 0, "too_close_to_tell": 3}, "on_each_pair's_order": {"agree": 33, "disagree": 0, "too_close_to_tell": 3}, "mean_difference": 0.157, "mean_absolute_difference_as_percent_of_the_mean_size": 27.4, "mean_absolute_difference_in_changes_between_members_as_percent_of_their_mean_size": 9.8}, "optB88-vdW against r²SCAN+rVV10": {"on_each_member's_sign": {"agree": 7, "disagree": 0, "too_close_to_tell": 2}, "on_each_pair's_order": {"agree": 30, "disagree": 0, "too_close_to_tell": 6}, "mean_difference": -0.201, "mean_absolute_difference_as_percent_of_the_mean_size": 35.2, "mean_absolute_difference_in_changes_between_members_as_percent_of_their_mean_size": 21.6}, "HSE06-D3(BJ) against r²SCAN+rVV10": {"on_each_member's_sign": {"agree": 7, "disagree": 0, "too_close_to_tell": 2}, "on_each_pair's_order": {"agree": 33, "disagree": 0, "too_close_to_tell": 3}, "mean_difference": 0.0256, "mean_absolute_difference_as_percent_of_the_mean_size": 9.9, "mean_absolute_difference_in_changes_between_members_as_percent_of_their_mean_size": 10.0}, "ωB97M-V against r²SCAN+rVV10": {"on_each_member's_sign": {"agree": 6, "disagree": 0, "too_close_to_tell": 1}, "on_each_pair's_order": {"agree": 20, "disagree": 0, "too_close_to_tell": 1}, "mean_difference": -0.06, "mean_absolute_difference_as_percent_of_the_mean_size": 17.8, "mean_absolute_difference_in_changes_between_members_as_percent_of_their_mean_size": 17.0}}}]}